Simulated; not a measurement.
{"material": "amorphous Si₈₅Y₁₅ oxide", "family": "silicate, aluminate and oxynitride glasses", "design": {"Al": 0, "Mg": 0, "Sr": 0, "La": 0, "Y": 15, "Sc": 0, "Ta": 0, "Ti": 0, "nitrogen": 0}, "nominal_atomic_percent": {"Si": 29.06, "Y": 5.13, "O": 65.81}, "method": "One small cell of this glass, which a learned potential quenched from the melt. r²SCAN in the DFT code relaxed the atoms without spin, in a cell whose volume the potential had set, and HSE06 was run on the result. A gap lies between a cell's highest filled and lowest empty levels at Γ, so tail and defect states count. The formation energy is from the elements' crystals and O₂ and N₂ molecules, with no correction. The quench is many orders of magnitude faster than any real melt's, and the glass has no hydrogen or pores, so a deposited film may be denser or lighter. This composition may crystallise or unmix when it is really melted.", "check_against_measurements": "None of these values has been checked against measurements.", "atoms_in_the_cell": {"O": 52, "Si": 23, "Y": 4}, "shows_crystalline_order": false, "formation_energy_ev_per_atom": -3.026, "r2scan_gap_ev": 5.223, "hse06_gap_ev": 6.298, "relaxation": {"converged": true, "steps": 7, "energy_change_ev": -0.124, "largest_force_left_ev_per_angstrom": 0.037}, "structure_from_the_learned_potential": {"cubic_cell_side_angstrom": 10.617, "positions_angstrom": {"O": [[0.485, 6.843, 5.669], [10.457, 8.627, 3.749], [4.522, 3.219, 8.884], [10.313, 3.928, 9.196], [9.05, 2.33, 7.727], [7.187, 1.944, 5.919], [0.996, 1.575, 4.91], [0.145, 9.129, 1.017], [5.1, 7.293, 5.476], [7.19, 7.34, 7.419], [1.137, 2.415, 7.461], [3.718, 6.185, 3.301], [1.876, 10.313, 10.012], [4.663, 2.212, 5.332], [5.985, 0.318, 2.243], [4.421, 0.602, 9.637], [3.298, 6.326, 0.603], [5.736, 2.359, 0.538], [0.316, 0.05, 6.855], [3.92, 8.609, 9.908], [7.385, 8.868, 3.99], [10.105, 9.546, 8.988], [4.755, 8.559, 3.054], [8.032, 1.946, 1.316], [4.443, 6.159, 8.918], [5.342, 10.411, 6.249], [3.674, 10.225, 1.352], [2.868, 0.63, 6.414], [1.749, 2.372, 2.574], [6.743, 1.826, 8.74], [9.372, 8.743, 6.235], [3.939, 0.192, 3.97], [10.293, 3.254, 1.293], [5.846, 7.152, 0.388], [10.327, 4.42, 6.554], [1.575, 5.042, 2.158], [6.417, 2.637, 3.352], [8.211, 7.191, 9.86], [1.719, 5.677, 7.733], [7.572, 5.042, 8.361], [10.035, 1.157, 2.875], [6.127, 4.329, 5.53], [9.777, 6.608, 7.892], [1.527, 10.326, 2.96], [6.342, 6.484, 3.368], [7.556, 5.068, 0.664], [8.121, 7.434, 1.804], [1.84, 7.698, 2.347], [2.164, 3.423, 0.197], [8.185, 10.567, 7.383], [8.782, 6.795, 4.415], [10.139, 0.868, 0.157]], "Si": [[2.606, 6.301, 2.116], [4.42, 7.097, 10.249], [4.228, 0.659, 5.513], [8.246, 6.541, 8.384], [9.954, 7.761, 5.008], [1.369, 1.171, 6.416], [5.26, 2.0, 9.595], [0.286, 10.093, 10.329], [6.48, 1.836, 1.928], [0.989, 1.18, 3.362], [0.325, 5.889, 6.995], [1.316, 3.552, 1.523], [4.934, 7.138, 3.857], [7.675, 1.534, 7.394], [7.676, 7.429, 3.357], [4.616, 10.121, 2.67], [7.406, 6.655, 0.565], [10.388, 3.299, 7.733], [6.119, 2.837, 4.986], [0.82, 8.932, 2.496], [9.704, 9.842, 7.436], [3.469, 10.109, 10.368], [9.648, 1.747, 1.44]], "Y": [[2.797, 4.508, 9.158], [5.707, 5.708, 7.053], [8.286, 3.645, 9.969], [6.813, 8.964, 6.011]]}}, "structure_relaxed_by_dft": {"cubic_cell_side_angstrom": 10.617, "positions_angstrom": {"O": [[0.479, 6.791, 5.674], [10.468, 8.547, 3.74], [4.517, 3.225, 8.897], [10.276, 3.938, 9.21], [8.998, 2.35, 7.77], [7.2, 1.962, 5.893], [0.99, 1.585, 4.901], [0.12, 9.131, 1.029], [5.136, 7.309, 5.438], [7.197, 7.324, 7.403], [1.073, 2.399, 7.463], [3.731, 6.195, 3.291], [1.861, 10.302, 10.028], [4.683, 2.259, 5.338], [5.982, 0.304, 2.236], [4.382, 0.601, 9.631], [3.328, 6.278, 0.59], [5.755, 2.338, 0.517], [0.345, 0.015, 6.825], [3.913, 8.615, 9.99], [7.356, 8.889, 3.983], [10.101, 9.558, 8.98], [4.736, 8.575, 3.035], [8.041, 1.913, 1.308], [4.489, 6.211, 8.929], [5.343, 10.459, 6.274], [3.647, 10.291, 1.376], [2.88, 0.693, 6.43], [1.741, 2.329, 2.554], [6.697, 1.79, 8.698], [9.388, 8.719, 6.242], [3.964, 0.221, 3.992], [10.289, 3.239, 1.318], [5.872, 7.169, 0.428], [10.283, 4.403, 6.57], [1.598, 5.021, 2.174], [6.422, 2.632, 3.325], [8.207, 7.209, 9.849], [1.704, 5.608, 7.749], [7.555, 5.046, 8.377], [10.033, 1.11, 2.872], [6.177, 4.363, 5.471], [9.779, 6.589, 7.898], [1.512, 10.288, 2.993], [6.344, 6.512, 3.294], [7.59, 5.094, 0.668], [8.176, 7.457, 1.808], [1.853, 7.688, 2.279], [2.136, 3.41, 0.193], [8.207, 10.575, 7.349], [8.735, 6.805, 4.446], [10.158, 0.878, 0.159]], "Si": [[2.625, 6.28, 2.107], [4.461, 7.111, 10.275], [4.241, 0.709, 5.529], [8.242, 6.534, 8.383], [9.952, 7.712, 5.019], [1.363, 1.191, 6.415], [5.241, 1.984, 9.58], [0.271, 10.089, 10.337], [6.488, 1.81, 1.913], [0.982, 1.155, 3.361], [0.321, 5.847, 7.006], [1.316, 3.532, 1.528], [4.951, 7.151, 3.822], [7.661, 1.531, 7.371], [7.674, 7.452, 3.349], [4.601, 10.14, 2.681], [7.44, 6.682, 0.575], [10.348, 3.299, 7.754], [6.141, 2.866, 4.959], [0.818, 8.902, 2.493], [9.717, 9.842, 7.412], [3.451, 10.119, 10.401], [9.653, 1.737, 1.452]], "Y": [[2.849, 4.594, 9.255], [5.715, 5.713, 7.023], [8.263, 3.65, 9.968], [6.783, 8.968, 5.998]]}}, "run_times": ["a learned potential's quench at 7 K/ps in LAMMPS, 4 melts to a run, 4 runs (398 to 400 atoms): 2,795 to 5,536 s each on 4 vCPUs (AMD EPYC, Intel Xeon).", "a learned potential's quench of 6 small cells in LAMMPS (79 atoms): 281 s on 4 vCPUs (AMD EPYC).", "r²SCAN relaxation, 6 runs (79 atoms): 19 to 45 s each on 16 vCPUs (AMD EPYC).", "r²SCAN single point, 6 runs (79 atoms): 5 to 10 s each on 16 vCPUs (AMD EPYC, Intel Xeon).", "HSE06 single point, 6 runs (79 atoms): 10 to 21 s each on 16 vCPUs (AMD EPYC, Intel Xeon)."]}